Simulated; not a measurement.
{"formula": "RaTe2", "space_group": "I4/mcm", "property": "Bader charges", "method": {"name": "r²SCAN+rVV10, with Bader's analysis of the density", "program": "our DFT code", "known_error": "In our tests on over 100 crystals, our DFT code's and VASP's mean charges of an element differed by 0.01 e in the median, and by about 0.3 e at most, in perchlorates, where our DFT code's match a calculation with all the electrons."}, "notes": ["A Bader charge is not an oxidation state: in a salt it's usually smaller, and in an alloy it also counts how the atoms share the space.", "Our own script averages the atoms' charges, and gives any maximum of the density on a bond between two like atoms of a non-metal or metalloid to those atoms.", "The values leave out spin–orbit coupling.", "The remaining notes are on the crystal's structure and ground state.", "Nearly all the compounds of Ra from which the hull is built are copies of like elements' compounds, so a missing competing phase is likelier than usual.", "Without spin–orbit coupling, a narrow gap in r²SCAN+rVV10 of a compound of Sb, Te, Hg or Tl can be too wide as well as too narrow."], "structure": {"cell": {"a": 7.326, "c": 9.236}, "sites": [["Ra", "4a", 0, 0, 0.25], ["Te", "8h", 0.1346, 0.6346, 0]], "relaxed_in": "r²SCAN+rVV10", "starting_structure": "a guess, made by putting other elements into another crystal's structure, with its cell estimated from like compounds, by learned potentials and a fit to DFT's volumes"}, "values": {"mean_charges_e": {"Ra": 1.44, "Te": -0.72}, "mean_basin_volumes_Å3": {"Ra": 33.1, "Te": 45.4}}, "ground_state": {"method": "r²SCAN+rVV10", "program": "our DFT code", "energy_above_hull_meV_per_atom": 9, "magnetic_order": "none"}, "run_times": {"this_property": ["Our DFT code, r²SCAN+rVV10 single point with Bader charges (6 atoms, 144 k-points): 27 s on 4 vCPUs (Intel Xeon)."]}}